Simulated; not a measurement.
{"reaction": "Rh(EtCp)(CO)2 + HI → RhI(CO)2 + EtCpH", "what": "Protolysis in the gas: the I of HI takes the place of EtCp on Rh, and that leaves with its H.", "abbreviations": {"EtCpH": "1-ethylcyclopentadiene, C7H10", "EtCp": "ethylcyclopentadienyl, C7H9"}, "about": "One reaction of two uncharged molecules in the gas. The first is a precursor for atomic layer or chemical vapour deposition, a fragment of one or the product of its earlier exchanges, and the other a co-reactant, etchant, by-product or radical that it may meet. Such reactions run where doses overlap, and are only analogues of those on a surface. The reaction was listed by rule, so the same pair may react faster in another way, and its molecules may never have been made. Each is taken as a monomer, though some, such as BH3 and many of Al's, dimerise. Formulas show which atoms are joined, and no multiple bonds.", "method": {"program": "PySCF 2.15.1, in Gaussian basis sets with density fitting. Elements beyond Kr have scalar-relativistic core potentials, and lighter ones no relativity.", "search": "The learned potential OrbMol-v2 searched each molecule's shapes, conformers and spins. It sought the path from random guesses with the bonds half made, and by drawing the free molecules together, and followed each saddle down on both sides. Isomers of one complex are taken to interconvert freely.", "structures": "The lowest few forms of each molecule and the lowest path's saddles were relaxed in ωB97X-D3(BJ), in def2-TZVP with def2-SVP on C and H. So were that path's intermediates, and the reactants' complex and the deepest one where the potential binds them by over 34 kJ/mol, in one whole spin. That functional also gave the harmonic vibrations (by finite differences), the dipoles, the Mayer bond orders and the Hirshfeld charges, whose free atoms are spherical, spin-restricted Hartree–Fock ones.", "energies": "Single points on those structures in def2-TZVPD, with no counterpoise correction. ωB97M-V is the main method, and each molecule has the spin that is lowest in it. Open shells are unrestricted, and so is a singlet saddle, pair's complex or molecule with a partly filled d shell, where ωB97X-D3(BJ) finds that lower. Those states were tested for stability only in that functional, from which the others start. The d⁰ molecules of Cr, Ru and Os were tested too, unless a doubt says otherwise, but are taken as open shells only where all four functionals prefer that by 8 kJ/mol or more, since exact exchange favours it. Other singlet molecules are restricted and untested. r²SCAN has no exact exchange, and usually puts barriers too low. Spin–orbit coupling is left out, but for the levels of free O, OH and halogen atoms, which are from separate first-order PBE0 runs in our DFT code.", "thermal_terms": "Ideal gases at 1 bar, of rigid rotors with unscaled harmonic vibrations, each in one conformer. The entropy of modes under about 100 cm⁻¹ is damped by Grimme's formula. All the methods share these terms.", "rates": "Transition-state theory from the free reactants over each saddle, with Eckart's tunnelling. That is in series with their meeting, as hard spheres 5 Å across, and with the products' parting, by detailed balance with such a meeting (or for a single product, with its falling apart at kT/h). They're forward rates, in the limit of high pressure, with any complex in a steady state. An error of 10 kJ/mol changes one eightfold at 300 °C. The shared entropies' error can be tenfold too, and isn't in the spread."}, "known_errors": ["Against measurements on small molecules, ωB97M-V missed three of our five marks. Its reaction enthalpies are off by 7 kJ/mol on average (8%) in 27 cases with no transition metal, which passed, and by 20 (24%) in 14 with one, which missed. Its 16 rates of abstraction are off threefold on average, which passed. Its 12 other rates are off twentyfold, and their changes between like cases by 106%, which missed. The worst are its only two of transition metals: Ti(NMe2)4 with NH3 is ten million times too slow, for no known reason, and Fe(CO)4 with H2, which changes spin, 20,000 times too fast. Its 20 activation energies are off by 7 kJ/mol (42%), which missed. In that order CCSD(T), which lacks that Ti case, is off by 6%, 16%, elevenfold, eightfold and 21%. Four more cases have no calculated rate. Nearly all the rates are of silanes and germanes, and none is of Mo, W, Ru, Rh or Ir, nor of an exchange between centres, a silylation, an addition to an oxo or a transfer of O.", "In 47 random cases with a rate, most of them small, a separate search from other random starts gave one over ten times higher in 1 (2%), by 300,000 times, and over ten times lower in 2.", "DFT refines only the potential's lowest saddle for a stage, unless that fails. "], "molecules": {"Rh(EtCp)(CO)2": {"spin": "singlet", "reacting_bonds": ["Rh–C 2.22 Å, order 0.40; summed over that group's 5 donor atoms, 1.67"], "charges_e": ["Rh +0.21"], "dipole_D": 2.66, "symmetry_number": 1}, "HI": {"spin": "singlet", "reacting_bonds": ["H–I 1.61 Å, order 0.99"], "dipole_D": 0.51, "symmetry_number": 1}, "RhI(CO)2": {"spin": "singlet", "reacting_bonds": ["Rh–I 2.53 Å, order 0.92"], "charges_e": ["Rh +0.21"], "dipole_D": 3.03, "symmetry_number": 1}, "EtCpH": {"spin": "singlet", "reacting_bonds": ["H–C 1.11 Å, order 0.92"], "dipole_D": 0.76, "symmetry_number": 1}}, "reaction_enthalpy_at_298_K_kJ_mol": {"ωB97M-V": 71.9, "PW6B95-D3(BJ)": 69.0, "PBE0-D3(BJ)": 65.8, "r²SCAN-D4": 72.1, "range": "6.3 kJ/mol, 9% of their mean size", "signs": "agree"}, "of_which_zero_point_kJ_mol": 10.0, "reaction_entropy_at_298_K_J_mol_K": 43.5, "ωB97M-V_reaction_free_energy_at_1_bar_kJ_mol": {"100 °C": 55.4, "200 °C": 51.0, "300 °C": 46.7, "400 °C": 42.6}, "paths": [{"whole_spin": "singlet", "tries": 224, "path": "The lowest found. A lower one may exist.", "stages": [{"imaginary_mode_cm-1": "1178i", "enthalpy_over_the_free_reactants_at_298_K_kJ_mol": {"ωB97M-V": 76.4, "PW6B95-D3(BJ)": 66.6, "PBE0-D3(BJ)": 55.1, "r²SCAN-D4": 51.7, "range": "24.7 kJ/mol, 40% of their mean size", "signs": "agree"}, "of_which_zero_point_kJ_mol": -1.2, "entropy_at_298_K_J_mol_K": -150.5, "parting": ["Rh–C 2.22 Å, order 0.41; summed over that group's 5 donor atoms, 1.65", "H–I 2.02 Å, order 0.49"], "forming": ["Rh–I 3.68 Å, order 0.11", "H–C 1.36 Å, order 0.45"], "charge_on_the_first_reactants_atoms_e": 0.4, "structure_Å": "Rh 0.00 0.00 0.00; C 1.83 2.87 2.11; H 2.80 3.33 2.37; H 1.84 1.84 2.49; H 1.04 3.43 2.64; C 1.63 2.90 0.60; H 1.64 3.94 0.23; H 2.47 2.40 0.07; C 0.36 2.27 0.11; C -0.78 1.92 0.89; H -0.88 2.05 1.96; C -1.78 1.38 0.01; H -2.76 1.02 0.31; C -1.23 1.33 -1.29; H -1.75 0.98 -2.18; C 0.10 1.97 -1.30; H 0.41 2.64 -2.10; C 1.33 -0.72 1.14; O 2.13 -1.13 1.84; C -0.43 -1.72 -0.63; O -0.72 -2.76 -1.01; I 2.92 0.41 -2.21; H 1.12 1.14 -1.64"}], "lowest_complexes_found": [{"what": "the products' complex", "enthalpy_over_the_free_reactants_at_298_K_kJ_mol": {"ωB97M-V": -53.5, "PW6B95-D3(BJ)": -49.8, "PBE0-D3(BJ)": -57.4, "r²SCAN-D4": -53.6, "range": "7.6 kJ/mol, 14% of their mean size", "signs": "agree"}, "entropy_at_298_K_J_mol_K": -142.9, "parting": ["Rh–C 2.32 Å, order 0.36; summed over that group's 5 donor atoms, 0.71", "H–I 5.28 Å, order 0.00"], "forming": ["Rh–I 2.62 Å, order 0.76", "H–C 1.10 Å, order 0.92"], "charge_on_the_first_reactants_atoms_e": 0.24}]}], "rates": {"°C": [100, 200, 300, 400], "log10_rate_constant_cm3_per_molecule_and_s": {"ωB97M-V": [-24.8, -22.5, -21.0, -19.9], "PW6B95-D3(BJ)": [-23.7, -21.6, -20.2, -19.2], "PBE0-D3(BJ)": [-22.1, -20.3, -19.2, -18.3], "r²SCAN-D4": [-21.6, -19.9, -18.9, -18.1], "range": [3.2, 2.6, 2.1, 1.8]}, "ωB97M-V_log10_chance_per_collision": [-15.2, -13.0, -11.5, -10.4], "ωB97M-V_limited_at_300_°C_by": "a saddle", "ωB97M-V_tunnelling_factor_at_the_highest_saddle": [1.6, 1.4, 1.3, 1.2]}, "run_times": ["search over shapes, conformers and spins, with the learned potential OrbMol-v2, 4 runs (2 to 21 atoms): 7 to 160 s each on 4 vCPUs (AMD EPYC, Intel Xeon).", "ωB97X-D3(BJ) relaxations and vibrations, and single points in four functionals, in PySCF (21 atoms): 4,668 s on 8 vCPUs (AMD EPYC).", "ωB97X-D3(BJ) relaxations and vibrations, and single points in four functionals, in PySCF, 2 runs (2 to 17 atoms): 11 to 633 s each on 4 vCPUs (AMD EPYC).", "ωB97X-D3(BJ) relaxations and vibrations, and single points in four functionals, in PySCF (6 atoms): 2,351 s on 16 vCPUs (AMD EPYC).", "search for a reaction's path, with the learned potential OrbMol-v2, 2 runs (23 atoms): 631 to 1,096 s each on 16 vCPUs (AMD EPYC, Intel Xeon).", "ωB97X-D3(BJ) saddle search and vibrations, and single points in four functionals, in PySCF (23 atoms): 2,424 s on 16 vCPUs (Intel Xeon).", "ωB97X-D3(BJ) relaxation of a complex, its vibrations, and single points in four functionals, in PySCF (23 atoms): 2,667 s on 16 vCPUs (AMD EPYC)."]}